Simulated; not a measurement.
{"subject": "Segregation of Cl to the Σ9 (114)[1-10] symmetric tilt boundary of Mo (bcc)", "series": ["Guests at the Σ9 (114)[1-10] symmetric tilt boundary of Mo (bcc), in which the guest changes", "Cl at the grain boundaries of Mo (bcc), in which the boundary changes", "Cl at the Σ9 (114)[1-10] symmetric tilt boundary of bcc metals, in which the host changes"], "method": "Plane-wave PAW r²SCAN in our DFT code, at a cutoff of 450 eV, with no spin–orbit coupling, zero-point energy or entropy. The periodic cell has 144 sites and one guest for every 0.84 nm² of the boundary, 8.9 Å from its images. Its size is fixed, and its second boundary, whose atoms are held, is 13.6 Å away. The learned potential PET-MAD proposed forms at the boundary from 68 starts. r²SCAN relaxed 8 of those forms, mostly the likeliest to be lowest. The perfect crystal, in a cell of 128 sites, was searched likewise. The starts had the guest both on sites and in holes, and an atom that it replaces goes to the perfect crystal. A guest beside a vacancy wasn't tried, and a large one may lie lower there. Relaxations ran to 0.015 eV/Å, looser than the program's default, on 5 k-points with a Gaussian smearing of 0.25 eV. Each energy is a single point on 24 k-points, at a smearing of 0.15 eV, with a search for lower electronic states, extrapolated to no smearing. In those the program solves a few k-points and interpolates to the rest, which isn't its default, and the search's trials take a coarser mesh. The other cells' meshes are about as dense. The other methods are such single points on r²SCAN's lowest structures, scaled to their own volume of Mo: PBEsol (390 eV, lengths × 0.9932) and RPBE (390 eV, lengths × 1.008). Neighbours are an element's atoms up to 1.25 times as far as its nearest. A segregation energy is a form's energy less that of the guest's lowest form in the perfect crystal, so a negative one means that the boundary binds it. Whether the guest would dissolve or precipitate isn't tested.", "known_errors": "In our tests on 14 cases in metals, twice the area moved the lowest segregation energy by 0.04 eV on average (6% of the mean size, and at most 0.20 eV), and the change in the work of separation by 0.05 eV on average (5% of the mean size, and at most 0.39 eV). Harder searches on other potentials found a form over 0.05 eV lower, in the bulk or at the boundary, in none of 40 random cases, and on the faces in 1 of 40.", "lab_check": "This sort missed its lab check, of segregation energies in metals. Differences between guests' enthalpies in one metal were off by 0.43 eV, or 139% of their measured size. The median of three of our higher-energy boundaries stood for a polycrystal. Ours is the lowest site's energy at 0 K, while a measurement is made hot, and averages over many sites.", "clean_boundary": {"method": "r²SCAN", "crystal": "bcc", "sigma": 9, "disorientation_deg": 38.94, "energy_J_m2": 2.092, "excess_volume_A": 0.28, "work_of_separation_J_m2": 4.62, "roomiest_hole_radius_A": 2.16, "roomiest_hole_radius_in_the_bulk_A": 1.76, "repeat_in_coincidence_cells": 1, "found_by": "A search of 4,079 trials on interatomic potentials, ranked by the learned PET-MAD, varied the grains' slide, the boundary's number of atoms and its repeat, at the crystal's composition. r²SCAN relaxed the lowest candidates, and this is the lowest of those that ended soundly, or the simplest that ties with it."}, "in_the_perfect_crystal": [{"form": "in place of Mo", "r²SCAN": {"site_without_the_guest": {"neighbours": "14 Mo at a mean 2.91 Å", "Voronoi_volume_A3": 15.6}, "guest_off_that_site_A": 0.47, "guest_to_neighbours_A": {"Mo": [2.49, 2.49, 2.49, 2.49, 2.77, 3.04, 3.05, 3.05, 3.05]}, "guest_Voronoi_volume_A3": 15.7, "largest_move_of_the_host_A": 0.09, "guest_Bader_charge_e": -0.8}}], "at_the_boundary": [{"form": "interstitial, on the plane", "such_places_per_nm2": 9.5, "r²SCAN": {"nearest_site_of_the_clean_cell_A": 1.52, "guest_to_neighbours_A": {"Mo": [2.34, 2.44, 2.44, 2.49, 2.5, 2.54, 2.74]}, "guest_Voronoi_volume_A3": 14.6, "largest_move_of_the_host_A": 0.87, "guest_Bader_charge_e": -0.9, "segregation_energy_eV": -2.6}}, {"form": "in place of Mo, 1.5 Å from the plane", "such_places_per_nm2": 4.75, "r²SCAN": {"site_without_the_guest": {"neighbours": "9 Mo at a mean 2.82 Å", "Voronoi_volume_A3": 16.7}, "guest_off_that_site_A": 1.01, "guest_to_neighbours_A": {"Mo": [2.44, 2.46, 2.52, 2.53, 2.61, 2.91]}, "guest_Voronoi_volume_A3": 17.4, "largest_move_of_the_host_A": 0.29, "guest_Bader_charge_e": -0.79, "segregation_energy_eV": -2.03}}, {"form": "in place of Mo, on the plane (the roomiest site)", "such_places_per_nm2": 4.75, "r²SCAN": {"site_without_the_guest": {"neighbours": "12 Mo at a mean 3.05 Å", "Voronoi_volume_A3": 19.3}, "guest_off_that_site_A": 1.1, "guest_to_neighbours_A": {"Mo": [2.49, 2.56, 2.58, 2.58, 2.62, 2.66]}, "guest_Voronoi_volume_A3": 18.9, "largest_move_of_the_host_A": 0.18, "guest_Bader_charge_e": -0.74, "segregation_energy_eV": -1.97}}, {"form": "in place of Mo, on the plane (the tightest site)", "such_places_per_nm2": 4.75, "r²SCAN": {"site_without_the_guest": {"neighbours": "11 Mo at a mean 2.78 Å", "Voronoi_volume_A3": 15.1}, "guest_off_that_site_A": 1.3, "guest_to_neighbours_A": {"Mo": [2.36, 2.36, 2.37, 2.48, 2.53]}, "guest_Voronoi_volume_A3": 16.7, "largest_move_of_the_host_A": 0.68, "guest_Bader_charge_e": -0.83, "segregation_energy_eV": -1.78}}, {"form": "in place of Mo, 1.3 Å from the plane", "such_places_per_nm2": 4.75, "r²SCAN": {"site_without_the_guest": {"neighbours": "11 Mo at a mean 2.84 Å", "Voronoi_volume_A3": 16.3}, "guest_off_that_site_A": 0.38, "guest_to_neighbours_A": {"Mo": [2.38, 2.5, 2.59, 2.59, 2.74, 2.74]}, "guest_Voronoi_volume_A3": 16.4, "largest_move_of_the_host_A": 0.2, "guest_Bader_charge_e": -0.84, "segregation_energy_eV": -1.67}}, {"form": "interstitial, 1.2 Å from the plane", "such_places_per_nm2": 4.75, "r²SCAN": {"nearest_site_of_the_clean_cell_A": 1.27, "guest_to_neighbours_A": {"Mo": [2.33, 2.35, 2.39, 2.61, 2.61, 2.65, 2.65]}, "guest_Voronoi_volume_A3": 14.1, "largest_move_of_the_host_A": 1.23, "guest_Bader_charge_e": -0.94, "segregation_energy_eV": -1.66}}], "lowest_form": {"segregation_energy_eV": {"r²SCAN": -2.6, "PBEsol": -2.32, "RPBE": -2.23}, "agreement": "The methods agree on the sign. In r²SCAN, PBEsol and RPBE the boundary binds the guest. They span 0.37 eV, or 14% of the largest.", "second_code": "On the same structures and the relaxations' k-points, VASP's r²SCAN differs from our DFT code's by +0.018 eV, or 0.7% of the value."}, "cohesion": {"method": "The cell is parted at the weakest cut that was found for the clean boundary (others may be as weak) by 13 Å of vacuum, with a dipole correction, and relaxed. The change in the work of separation is the guest's energy on the faces less that in its lowest form at the boundary (Rice and Wang's measure), so a positive one strengthens it and a negative one embrittles it. This is ideal brittle parting, with no plasticity, and it matters only as far as the guest gathers there. r²SCAN relaxed 3 of the potential's forms on the faces.", "lab_check": "This sort passed its lab check, of the sign of a guest's effect on cohesion in metals. Most of those measurements are loose, and the size of the change is unchecked.", "with_the_guest_in_its_lowest_form_on_or_just_under_either_face": {"form": "added, 1.8 Å beyond the outermost plane of a face", "r²SCAN": {"guest_to_neighbours_A": {"Mo": [2.45, 2.52]}, "largest_move_of_the_host_A": 0.11, "guest_Bader_charge_e": -0.66, "change_in_work_function_eV": 0.21, "segregation_energy_eV": -6.61}, "change_in_work_of_separation_eV_per_guest": {"r²SCAN": -4.02, "PBEsol": -3.58, "RPBE": -4.05}, "at_this_coverage": {"r²SCAN": {"J_m2": -0.76, "percent_of_the_clean_work": -16.5}}, "agreement": "The methods agree on the sign. In r²SCAN, PBEsol and RPBE it lowers the work of separation of the boundary. They span 0.47 eV, or 12% of the largest."}, "with_the_guest_left_where_that_cut_finds_it": "the same form"}, "structure": {"about": "The lowest form at the boundary, relaxed in r²SCAN, in Å, from the guest outwards. The boundary is normal to z.", "cell": [[8.912, 0.0, 0.0], [0.0, 9.452, 0.0], [0.0, 0.0, 27.294]], "atoms": "Cl 0.00 0.00 0.00; Mo -2.33 0.27 0.00; Mo 0.79 0.78 2.17; Mo 0.79 0.83 -2.16; Mo 0.82 -1.86 -1.43; Mo 0.82 -1.88 1.43; Mo 0.82 2.40 0.01; Mo -1.47 -2.32 -0.02; Mo 3.34 0.27 0.03; Mo -1.50 -1.25 -2.80; Mo -1.49 -1.30 2.80; Mo -1.47 2.93 1.40; Mo -1.47 3.00 -1.37; Mo 3.00 -2.36 -0.02; Mo -1.49 1.30 3.51; Mo -1.49 1.38 -3.48; Mo 2.98 -1.24 -2.80; Mo 2.99 -1.30 2.81; Mo -3.73 -1.82 -1.40; Mo -3.76 0.79 2.11; Mo -3.77 0.84 -2.11; Mo -3.73 -1.85 1.41; Mo 2.96 2.94 1.41; Mo 0.74 -0.71 -4.28; Mo 2.95 3.01 -1.38; Mo 0.75 -0.78 4.30; Mo -3.74 2.48 0.00; Mo 0.74 3.43 2.81; Mo 0.74 3.51 -2.77; Mo 0.75 -4.48 0.21; Mo -1.48 -3.92 -2.01; Mo -1.47 -3.98 2.00; Mo 2.97 1.31 3.52; Mo 2.97 1.38 -3.50; Mo 0.75 -3.38 -3.51; Mo 0.75 -3.44 3.50; Mo 2.98 -3.93 -2.07; Mo 2.97 -3.99 2.05; Mo 0.75 1.84 5.02; Mo 0.74 1.91 -5.00; Mo -3.72 -0.71 -4.28; Mo -3.68 -4.37 0.26; Mo -3.71 -0.78 4.30; Mo -3.71 3.43 2.80; Mo -3.71 3.50 -2.77; Mo -1.49 -2.82 -4.98; Mo -1.48 -0.18 -5.75; Mo -1.48 -2.89 4.98; Mo -1.48 -0.27 5.75; Mo -1.47 3.96 4.29; Mo -1.48 4.03 -4.27; Mo -3.71 -3.38 -3.51; Mo -3.71 -3.44 3.51; Mo 2.97 -2.82 -5.00; Mo 2.97 -0.19 -5.76; Mo 2.98 -0.27 5.76; Mo 2.98 -2.90 5.00; Mo -3.70 1.84 5.02; Mo -3.70 1.92 -5.00; Mo 2.97 3.96 4.30; Mo 2.97 4.03 -4.28; Mo 0.74 -2.30 -6.45; Mo 0.75 -2.38 6.46; Mo -1.48 2.35 6.46; Mo -1.49 2.43 -6.44; Mo 0.75 0.35 -7.24; Mo 0.75 0.26 7.26; Mo 0.74 4.46 5.76; Mo 0.74 4.54 -5.75; Mo 2.98 2.35 6.47; Mo 2.98 2.43 -6.45; Mo -3.71 -2.30 -6.45; Mo -3.71 -2.38 6.47; Mo -3.71 0.35 -7.24; Mo -3.71 0.26 7.26; Mo -3.70 4.46 5.75; Mo -3.71 4.54 -5.74; Mo -1.48 -1.76 -7.94; Mo -1.48 -1.85 7.96; Mo 0.75 2.88 7.97; Mo 0.75 2.96 -7.95; Mo -1.48 -4.38 -7.23; Mo -1.48 -4.46 7.25; Mo 2.97 -1.76 -7.95; Mo 2.98 -1.85 7.96; Mo -1.48 0.77 8.71; Mo -1.48 0.87 -8.71; Mo 2.97 -4.38 -7.24; Mo 2.98 -4.46 7.26; Mo 2.98 0.77 8.71; Mo 2.98 0.87 -8.71; Mo -3.71 2.88 7.97; Mo -3.71 2.97 -7.95; Mo 0.75 -1.25 -9.41; Mo 0.75 -1.35 9.43; Mo 0.75 -3.85 -8.71; Mo 0.75 -3.95 8.71; Mo -1.48 3.38 9.42; Mo -1.48 3.47 -9.40; Mo -3.71 -1.25 -9.41; Mo -3.71 -3.85 -8.71; Mo -3.71 -1.35 9.43; Mo -3.71 -3.95 8.71; Mo 0.75 1.41 -10.19; Mo 0.75 1.31 10.21; Mo 2.98 3.38 9.43; Mo 2.97 3.47 -9.41; Mo -1.48 -3.32 -10.19; Mo -1.48 -3.42 10.21; Mo -3.71 1.41 -10.19; Mo -3.71 1.31 10.21; Mo -1.48 -0.72 -10.89; Mo -1.48 -0.81 10.92; Mo 2.97 -3.32 -10.19; Mo 2.98 -3.42 10.21; Mo 2.98 -0.72 -10.89; Mo 2.98 -0.81 10.92; Mo 0.75 3.91 10.92; Mo 0.75 4.01 -10.89; Mo -1.48 1.88 11.62; Mo -1.48 1.98 -11.66; Mo 0.75 -2.84 11.62; Mo 0.75 -2.75 -11.66; Mo 2.97 1.88 11.62; Mo -3.71 3.91 10.92; Mo -3.71 4.01 -10.89; Mo 2.98 1.98 -11.66; Mo 0.75 -0.18 -12.27; Mo 0.75 -0.29 12.30; Mo -3.71 -2.84 11.62; Mo -3.71 -2.75 -11.66; Mo -3.71 -0.18 -12.27; Mo -3.71 -0.29 12.30; Mo -1.48 4.43 12.30; Mo -1.48 4.55 -12.27; Mo 2.97 4.43 12.30; Mo 2.97 4.55 -12.27; Mo 0.75 2.42 -13.43; Mo -1.48 -2.30 -13.43; Mo -1.48 0.33 13.64; Mo 2.97 -2.30 -13.43; Mo 2.97 0.33 13.64; Mo -3.71 2.42 -13.43; Mo 0.75 -4.40 13.64; Mo -3.71 -4.40 13.64"}, "run_times": ["relaxations with the learned potential PET-MAD, which propose the guest's sites, 3 runs (128 to 144 atoms): 161 to 365 s each on 16 vCPUs (AMD EPYC).", "r²SCAN relaxation in our DFT code, 18 runs (128 to 145 atoms): 177 to 1,108 s each on 8 vCPUs (AMD EPYC).", "r²SCAN single point, with a search for lower electronic states, in our DFT code (128 atoms): 340 s on 16 vCPUs (AMD EPYC).", "r²SCAN single point, with a search for lower electronic states, in our DFT code, 4 runs (128 to 145 atoms): 35 to 96 s each on one H100.", "PBEsol stresses of the perfect crystal, for its lattice, in our DFT code (1 atoms): 5 s on 16 vCPUs (AMD EPYC).", "PBEsol single point, with a search for lower electronic states, in our DFT code, 3 runs (128 to 144 atoms): 23 to 43 s each on one H200.", "RPBE stresses of the perfect crystal, for its lattice, in our DFT code (1 atoms): 4 s on 16 vCPUs (AMD EPYC).", "RPBE single point, with a search for lower electronic states, in our DFT code, 2 runs (128 to 145 atoms): 24 to 49 s each on one H100.", "RPBE single point, with a search for lower electronic states, in our DFT code, 3 runs (128 to 145 atoms): 22 to 50 s each on one H200.", "r²SCAN single point, with a search for lower electronic states, in our DFT code, 7 runs (144 to 145 atoms): 46 to 93 s each on one H200.", "PBEsol single point, with a search for lower electronic states, in our DFT code, 2 runs (145 atoms): 23 to 48 s each on one H100.", "PBEsol single point, with a search for lower electronic states, in our DFT code (144 atoms): 396 s on 16 vCPUs (AMD EPYC).", "RPBE single point, with a search for lower electronic states, in our DFT code (144 atoms): 463 s on 16 vCPUs (AMD EPYC).", "r²SCAN relaxation in our DFT code, 4 runs (144 to 145 atoms): 16 to 19 s each on one H200.", "r²SCAN relaxation in our DFT code (145 atoms): 24 s on one H100."]}